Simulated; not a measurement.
{"material": "Pm-3m LaMg(111) on P-3m1 Ge₂Sb₂Te₅(0001)", "family": "metals on semiconductors and insulators", "design": {"substrate": "Ge2Sb2Te5", "film": "LaMg", "fit": 1}, "method": "Our DFT code. r²SCAN+rVV10 with PAW at 480 eV and a dipole correction, on two stoichiometric slabs that meet at one interface, in vacuum. A metal's slab is about 12 Å thick, and another's about 18 to 22 Å, or less in the densest crystals. The learned potential PET-MAD, with D3, thins the strained film, relaxes each slab's far face, and searches the placings of a few stored endings. It moves a magnetic metal, and some other magnets, only as a whole, and those thin as a usual metal does. For up to three pairs of endings, DFT then relaxes up to 6 Å on each side of the interface, with the rest of the film rigid, and the same atoms of each slab alone. The values are those of the pair with the highest work of separation less the cost of its two cuts, which is the potential's less what the bare slabs gain in DFT. Band edges are the unstrained bulk crystals' in HSE06, plus spin–orbit shifts from r²SCAN in VASP where an element is as heavy as Cu (in a magnet, only with Se, Br, Te or I). They are lined up by the atoms' potentials in each slab's middle, and followed to the interface along any field there. Where a metal's carriers enter r²SCAN's own bands, they are read just behind the relaxed atoms. The crystals were relaxed once beforehand in VASP's r²SCAN+rVV10, and PET-MAD ranked their faces.", "check_against_measurements": {"summary": "The barriers were compared with published measurements on 249 pairs, whatever face was measured and with a pair's two barriers related by its measured gap, and were 0.45 eV off for electrons and 0.53 for holes (root mean square), with the largest misses on wide gaps. Their differences between two substrates under one metal beat predicting none, though for electrons only narrowly without the gaps of over 5 eV, but those between two metals on one substrate didn't: they were 0.44 eV off against 0.38, though 70% of those measured at 0.2 eV or more had the right sign. The works were compared with those of 62 pairs, mostly from liquid drops on ceramics or glass and then raised by 28% (the median by which the solid metals' calculated surface energies exceed their liquids' measured surface tensions), and were 0.76 J/m² too high on average, most of all on nitrides, SiC and diamond, and their differences were worse than predicting none (1.04 against 0.54 J/m²). The dipole is unchecked. Where two metals' barriers were calculated to differ by 0.65 eV or more, the measured difference was typically a third of that, so a ranking of metals is the calculation's, and may not hold in real contacts. The 25 electron barriers that were calculated at 0.6 eV or less, with 1.5 eV or more for holes, were 0.5 eV too low on average. About a fifth of the library was added after this comparison: most of its magnets, ordered alloys and semimetals, every crystal of over 24 atoms, and those with Pr, Nd or a noble gas. Eleven electron barriers with those metals, seven of them Cr's, were then 0.77 eV off, or 0.43 without Cr on BN, which was 2.2 eV too low. Three more were stopped unfinished.", "properties": {"electron barrier": {"bar": "missed, with an error in a change of substrate of 0.63 eV, against a bar of 0.40 and 1.31 for predicting no change", "least_change_taken_as_resolved": "0.65 eV"}, "hole barrier": {"bar": "missed, with an error in a change of substrate of 0.80 eV, against a bar of 0.40 and 1.71 for predicting no change", "least_change_taken_as_resolved": "0.8 eV"}}, "failed": {"a barrier's change between two metals on one substrate": "an error of 0.44 eV, against a bar of 0.40 and 0.38 for predicting no change", "work of separation": "an error in a change of 1.04 J/m², against a bar of 0.45 and 0.54 for predicting no change"}}, "known_limit": "Against measurements of liquid metals on crystals with a gap, this method's works of separation did worse than predicting no change. They are those of ideal, clean faces, and can be many times the measured ones, above all on diamond, SiC and nitrides.", "no_result": "In the learned potential PET-MAD the two crystals' atoms mix at once, so the search found no abrupt interface.", "run_times": ["r²SCAN+rVV10 potentials and edges of a bulk crystal in our DFT code (9 atoms): 9 s on 16 vCPUs (AMD EPYC).", "HSE06 band edges of a bulk crystal in our DFT code (9 atoms): 17 s on 16 vCPUs (AMD EPYC)."]}